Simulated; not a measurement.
{"formula": "K5GaSn2", "space_group": "P2_1/m", "property": "effective masses", "method": {"name": "r²SCAN without spin–orbit coupling or phonons, as the bare bands' conductivity masses, averaged over each edge's carriers at 300 K", "program": "The DFT code and BoltzTraP2 26.3.1", "known_error": "In our tests against HSE06 with spin–orbit coupling, r²SCAN's mean masses were 8% off for the electrons of 12 semiconductors and 13% off for the holes of nine, which were mostly too light."}, "notes": ["A carrier's mass is the harmonic mean over directions.", "The distance to the next band is the least at one k-point, among the states within 0.1 eV of the edge.", "Spin–orbit coupling on its heavy atoms can change the masses markedly.", "Coordinates of k are in the reciprocal axes of the conventional cell."], "caution": "The crystal's structure or ground state is in some doubt; see the notes after the results.", "values": {"electron_mass_mₑ": 0.27, "electron_masses_by_direction_mₑ": {"at 14° from [101]": 0.2, "across that direction": 0.32}, "electron_density_of_states_mass_mₑ": 0.26, "effective_density_of_conduction_states_at_300_K_per_cm3": 3.3e+18, "conduction_bottom_at": "Γ", "distance_to_the_next_conduction_band_eV": 0.28, "hole_mass_mₑ": 2.1, "hole_masses_by_direction_mₑ": {"along b": 1.5, "at 14° from c": 2.1, "at 14° from the normal to the bc plane": 3.4}, "hole_density_of_states_mass_mₑ": 3.6, "effective_density_of_valence_states_at_300_K_per_cm3": 1.7e+20, "valence_top_at": "zone-boundary point k = (0, 0, 0.5)", "distance_to_the_next_valence_band_eV": 0.0}, "structure": {"cell": {"a": 6.403, "b": 10.92, "c": 9.879, "beta": 100.8}, "sites": [["K", "2e", 0.049, 0.25, 0.4939], ["K", "4f", 0.1919, 0.5818, 0.8945], ["K", "4f", 0.4024, 0.5781, 0.3064], ["Ga", "2e", 0.3081, 0.25, 0.1041], ["Sn", "2e", 0.1236, 0.25, 0.8533], ["Sn", "2e", 0.5111, 0.25, 0.3507]], "relaxed_in": "r²SCAN", "starting_structure": "a guess, made by putting other elements into another crystal's structure, and relaxing or resizing it with learned potentials"}, "ground_state": {"method": "r²SCAN", "program": "dft", "energy_above_hull_meV_per_atom": 0, "magnetic_order": "none"}, "notes_on_the_results": {"notes": ["The remaining notes are on the crystal's structure and ground state.", "In r²SCAN, a gap as narrow as this crystal's is often half the real one, or less."]}, "run_times": {"this_property": ["r²SCAN single point with band energies, 6 runs (16 atoms, 45 k-points): from 7 s (bands at 30 k-points) to 51 s (bands at 320 k-points) on 16 vCPUs, summing to 3.5 min.", "r²SCAN single point with band energies (16 atoms, 45 k-points, bands at 1 k-point): 34 s on 4 vCPUs (Intel Xeon).", "BoltzTraP2, band interpolation and Boltzmann transport (16 atoms, 6 bands, 601 irreducible k-points): 13 s on 4 vCPUs (Intel Xeon).", "Together these used 58 vCPU-minutes."]}}